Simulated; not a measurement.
{"material": "amorphous Si₅₁Mg₂₂Y₁₆Sc₁₁ oxide", "family": "silicate, aluminate and oxynitride glasses", "design": {"Al": 0, "Mg": 22, "Sr": 0, "La": 0, "Y": 16, "Sc": 11, "Ta": 0, "Ti": 0, "nitrogen": 0}, "nominal_atomic_percent": {"Si": 19.28, "Mg": 8.32, "Y": 6.05, "Sc": 4.16, "O": 62.19}, "method": "One small cell of this glass, which a learned potential quenched from the melt. r²SCAN in the DFT code relaxed the atoms without spin, in a cell whose volume the potential had set, and HSE06 was run on the result. A gap lies between a cell's highest filled and lowest empty levels at Γ, so tail and defect states count. The formation energy is from the elements' crystals and O₂ and N₂ molecules, with no correction. The quench is many orders of magnitude faster than any real melt's, and the glass has no hydrogen or pores, so a deposited film may be denser or lighter. This composition may crystallise or unmix when it is really melted.", "check_against_measurements": "None of these values has been checked against measurements.", "atoms_in_the_cell": {"Mg": 6, "O": 50, "Sc": 3, "Si": 16, "Y": 5}, "shows_crystalline_order": false, "formation_energy_ev_per_atom": -3.124, "r2scan_gap_ev": 4.529, "hse06_gap_ev": 5.678, "relaxation": {"converged": true, "steps": 17, "energy_change_ev": -0.325, "largest_force_left_ev_per_angstrom": 0.054}, "structure_from_the_learned_potential": {"cubic_cell_side_angstrom": 10.164, "positions_angstrom": {"Mg": [[4.893, 8.477, 1.702], [3.41, 0.59, 9.534], [8.14, 2.464, 1.617], [2.486, 4.016, 1.175], [7.831, 0.071, 7.877], [7.52, 5.312, 3.711]], "O": [[9.447, 1.008, 1.699], [1.392, 4.389, 4.749], [5.801, 9.845, 4.444], [7.627, 1.016, 5.724], [1.609, 0.286, 0.504], [1.381, 5.406, 2.149], [5.146, 1.857, 3.066], [2.085, 0.128, 7.784], [3.835, 9.692, 2.77], [0.129, 6.487, 9.317], [7.246, 2.123, 7.975], [0.567, 6.88, 4.12], [7.889, 6.784, 2.29], [3.534, 5.765, 5.526], [7.867, 9.6, 9.687], [1.613, 2.422, 2.237], [5.388, 2.438, 6.108], [5.06, 9.834, 10.108], [1.625, 5.456, 7.279], [4.497, 3.573, 1.037], [1.168, 0.103, 3.228], [9.504, 4.103, 7.688], [0.607, 1.463, 5.92], [3.168, 7.883, 0.885], [7.024, 8.798, 6.664], [4.21, 2.1, 8.557], [7.708, 3.766, 5.878], [2.884, 3.27, 6.409], [1.53, 8.39, 6.049], [4.052, 7.041, 3.22], [8.691, 3.609, 0.032], [7.219, 5.394, 8.036], [4.402, 4.375, 3.503], [6.812, 3.805, 2.44], [0.023, 1.712, 8.565], [6.726, 1.659, 0.531], [8.41, 8.979, 4.464], [9.357, 4.673, 3.219], [2.649, 5.667, 9.744], [9.738, 9.609, 7.489], [4.847, 4.413, 7.766], [8.863, 6.16, 6.053], [3.436, 0.997, 4.864], [10.163, 8.056, 1.451], [1.0, 3.944, 9.556], [6.01, 6.072, 4.837], [6.696, 9.396, 1.818], [2.321, 7.995, 8.645], [4.876, 6.941, 9.168], [4.125, 8.487, 6.848]], "Sc": [[9.791, 7.891, 5.679], [1.778, 1.82, 4.386], [8.461, 8.671, 2.411]], "Si": [[3.387, 7.149, 9.654], [9.756, 3.225, 9.017], [8.301, 4.933, 6.945], [0.587, 0.748, 7.325], [4.299, 2.995, 7.219], [4.542, 0.522, 3.805], [6.987, 2.381, 6.392], [6.584, 0.046, 0.378], [7.136, 9.647, 5.289], [0.905, 0.973, 1.837], [4.535, 5.868, 4.189], [5.234, 3.368, 2.49], [2.612, 8.765, 7.159], [1.284, 5.444, 8.865], [0.626, 5.32, 3.607], [2.366, 4.761, 6.028]], "Y": [[5.605, 6.835, 7.117], [6.078, 3.485, 9.454], [9.396, 5.798, 1.143], [0.258, 8.884, 9.666], [2.101, 8.205, 2.81]]}}, "structure_relaxed_by_dft": {"cubic_cell_side_angstrom": 10.164, "positions_angstrom": {"Mg": [[4.884, 8.511, 1.616], [3.452, 0.625, 9.461], [8.22, 2.494, 1.596], [2.59, 4.152, 1.275], [7.764, 0.125, 7.822], [7.508, 5.182, 3.757]], "O": [[9.684, 1.13, 1.404], [1.352, 4.475, 4.741], [5.781, 9.817, 4.45], [7.609, 0.986, 5.741], [1.821, 0.459, 0.532], [1.368, 5.516, 2.171], [5.064, 1.823, 3.059], [2.094, 0.085, 7.77], [3.83, 9.664, 2.76], [0.109, 6.236, 9.29], [7.192, 2.133, 7.942], [0.415, 6.946, 4.072], [7.761, 6.614, 2.272], [3.533, 5.796, 5.484], [7.855, 9.772, 9.665], [1.75, 2.559, 2.338], [5.398, 2.455, 6.026], [5.079, 9.89, 10.102], [1.71, 5.402, 7.294], [4.552, 3.592, 1.037], [1.212, 0.217, 3.206], [9.523, 3.94, 7.654], [0.58, 1.454, 5.943], [3.125, 7.896, 0.903], [6.948, 8.809, 6.724], [4.233, 2.132, 8.453], [7.701, 3.769, 5.853], [2.902, 3.256, 6.252], [1.487, 8.339, 6.066], [4.057, 7.028, 3.192], [8.834, 3.604, 0.054], [7.227, 5.249, 8.108], [4.417, 4.374, 3.469], [6.842, 3.701, 2.525], [0.019, 1.592, 8.624], [6.734, 1.73, 0.571], [8.354, 8.902, 4.552], [9.359, 4.66, 3.189], [2.695, 5.629, 9.792], [9.692, 9.596, 7.491], [4.803, 4.458, 7.659], [8.866, 6.122, 6.182], [3.414, 0.909, 4.907], [9.949, 8.137, 1.399], [1.159, 3.795, 9.468], [6.015, 6.051, 4.839], [6.736, 9.394, 1.788], [2.32, 7.912, 8.631], [4.869, 6.992, 9.225], [4.091, 8.42, 6.801]], "Sc": [[9.757, 7.849, 5.796], [1.826, 1.851, 4.472], [8.306, 8.419, 2.549]], "Si": [[3.354, 7.153, 9.676], [9.853, 3.166, 9.027], [8.327, 4.845, 7.005], [0.592, 0.678, 7.308], [4.299, 3.026, 7.109], [4.515, 0.484, 3.816], [6.979, 2.38, 6.355], [6.573, 0.126, 0.41], [7.09, 9.615, 5.332], [1.108, 1.135, 1.849], [4.555, 5.867, 4.164], [5.257, 3.327, 2.496], [2.585, 8.682, 7.182], [1.36, 5.349, 8.875], [0.573, 5.379, 3.602], [2.38, 4.783, 5.977]], "Y": [[5.559, 6.786, 7.15], [6.018, 3.504, 9.387], [9.408, 5.819, 1.082], [10.081, 9.564, 9.941], [2.109, 8.216, 2.824]]}}, "run_times": ["a learned potential's quench at 7 K/ps in LAMMPS, 4 melts to a run, 4 runs (397 to 402 atoms): 4,968 to 5,038 s each on 4 vCPUs (AMD EPYC).", "a learned potential's quench of 6 small cells in LAMMPS (79 atoms): 217 s on 4 vCPUs (AMD EPYC).", "r²SCAN relaxation, 6 runs (77 to 82 atoms): 28 to 127 s each on 16 vCPUs (AMD EPYC, Intel Xeon).", "r²SCAN single point, 6 runs (77 to 82 atoms): 6 to 12 s each on 16 vCPUs (AMD EPYC).", "HSE06 single point, 6 runs (77 to 82 atoms): 13 to 25 s each on 16 vCPUs (AMD EPYC)."]}